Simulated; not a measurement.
{"formula": "Mg2Zn2As3", "space_group": "C2/m", "property": "effective masses", "method": {"name": "r²SCAN without spin–orbit coupling or phonons, as the bare bands' conductivity masses, averaged over each edge's carriers at 300 K", "program": "The DFT code and BoltzTraP2 26.3.1"}, "notes": ["A carrier's mass is the harmonic mean over directions.", "The distance to the next band is the least at one k-point, among the states within 0.1 eV of the edge.", "Coordinates of k are in the reciprocal axes of the conventional cell."], "caution": "Some of these results are doubtful; see the notes after them.", "structure": {"cell": {"a": 15.136, "b": 4.046, "c": 10.879, "beta": 124.88}, "sites": [["Mg", "4i", 0.1448, 0, 0.4865], ["Mg", "4i", 0.2359, 0, 0.8222], ["Zn", "4i", 0.0695, 0, 0.1474], ["Zn", "4i", 0.4372, 0, 0.1877], ["As", "4i", 0.1366, 0, 0.9828], ["As", "4i", 0.3572, 0, 0.6918], ["As", "4i", 0.4041, 0, 0.3871]], "relaxed_in": "r²SCAN", "starting_structure": "a guess, made by putting other elements into another crystal's structure, and relaxing or resizing it with learned potentials"}, "values": {"electron_mass_mₑ": 0.22, "electron_masses_by_direction_mₑ": {"at 7° from the normal to the bc plane": 0.11, "along b": 0.28, "at 7° from c": 1.1}, "electron_density_of_states_mass_mₑ": 0.3, "effective_density_of_conduction_states_at_300_K_per_cm3": 4e+18, "conduction_bottom_at": "zone-boundary point k = (1, 0, −0.5)", "distance_to_the_next_conduction_band_eV": 0.81, "hole_mass_mₑ": 0.47, "hole_masses_by_direction_mₑ": {"along b": 0.17, "along a": 1.9, "normal to the ab plane": 6.5}, "hole_density_of_states_mass_mₑ": 1.4, "effective_density_of_valence_states_at_300_K_per_cm3": 4.3e+19, "valence_top_at": "near k = (0.01, 0, −0.22)", "distance_to_the_next_valence_band_eV": 0.25}, "ground_state": {"method": "r²SCAN", "program": "dft", "energy_above_hull_meV_per_atom": 62, "magnetic_order": "none"}, "notes_on_the_results": {"notes": ["The gap of these bands, 0.29 eV, is well under HSE06's with spin–orbit coupling, 0.54, so a light band's mass is probably too light.", "The remaining notes are on the crystal's structure and ground state.", "In r²SCAN, a gap as narrow as this crystal's is often half the real one, or less."], "on_the_method": {"known_error": "These bands' gap is far from HSE06's, which our tests don't cover, and a light band's mass can then be off by a factor of two or more."}}, "run_times": {"this_property": ["r²SCAN single point with band energies, 6 runs (14 atoms, 96 k-points): from 10 s (bands at 58 k-points) to 22 s (bands at 320 k-points) on 16 vCPUs (AMD EPYC), summing to 98 s.", "r²SCAN single point with band energies (14 atoms, 96 k-points, bands at 1 k-point): 15 s on 4 vCPUs (AMD EPYC).", "BoltzTraP2, band interpolation and Boltzmann transport (14 atoms, 4 bands, 604 irreducible k-points): 27 s on 4 vCPUs (AMD EPYC).", "Together these used 29 vCPU-minutes."]}}